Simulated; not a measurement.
{"series": "Pairs of an interstitial H with a defect on a site of Mg in rock-salt MgO, at the charge 0", "what_changes": "the partner", "about": "These values are gathered from the members' own records, and the series may have further members that aren't given here. A pair of members is compared in the methods that have both. The methods disagree on it if two put it in opposite orders, each by more than any stated margin, and it's otherwise too close to tell if one is within that margin. Signs are counted likewise. A percentage is null where the mean size is within the margin. Agreement between methods doesn't show that they're right.", "quantities": [{"quantity": "the relaxation volume, in Å³", "methods_and_checks": ["Plane-wave PAW DFT, from supercells' stresses, with each method on its own lattice. Against measurements, and as a share of their mean size, HSE06 missed the volumes of 12 dopants in Si, Ge, GaAs and diamond by 20% on average, the pressure shifts of 16 levels in Si, Ge, GaAs and InP by 19%, and the traceless dipoles of 6 defects in Si and diamond by 26%, with every clear sign right. Most of those levels' shifts are largely the band's own. No other host was checked, and so no oxide or nitride."], "members": [{"member": "Al on a site of Mg", "HSE06": 6.8, "DD-r²SCAN": 6.5, "r²SCAN": 6.8}, {"member": "B on a site of Mg", "HSE06": 4.5, "DD-r²SCAN": 4.3, "r²SCAN": 4.5}, {"member": "Ga on a site of Mg", "HSE06": 11.8, "DD-r²SCAN": 11.2, "r²SCAN": 11.7}, {"member": "Li on a site of Mg", "HSE06": 2.1, "DD-r²SCAN": 1.9, "r²SCAN": 2.0}, {"member": "Na on a site of Mg", "HSE06": 8.2, "DD-r²SCAN": 7.7, "r²SCAN": 8.0}, {"member": "Sc on a site of Mg", "HSE06": 11.3, "DD-r²SCAN": 11.3, "r²SCAN": 11.2}, {"member": "Ti on a site of Mg", "HSE06": 8.0, "DD-r²SCAN": 8.2, "r²SCAN": 8.0}, {"member": "a vacancy of Mg", "HSE06": 2.1, "DD-r²SCAN": 2.2, "HSEsol": 1.6}], "agreement": {"margin": 0.7, "all methods": {"on_each_member's_sign": {"agree": 8, "disagree": 0}, "on_each_pair's_order": {"agree": 25, "disagree": 0, "too_close_to_tell": 3}}, "DD-r²SCAN against HSE06": {"on_each_member's_sign": {"agree": 8, "disagree": 0}, "on_each_pair's_order": {"agree": 25, "disagree": 0, "too_close_to_tell": 3}, "mean_difference": -0.188, "mean_absolute_difference_as_percent_of_the_mean_size": 3.8, "mean_absolute_difference_in_changes_between_members_as_percent_of_their_mean_size": 7.5}, "r²SCAN against HSE06": {"on_each_member's_sign": {"agree": 7, "disagree": 0}, "on_each_pair's_order": {"agree": 19, "disagree": 0, "too_close_to_tell": 2}, "mean_difference": -0.0714, "mean_absolute_difference_as_percent_of_the_mean_size": 0.9, "mean_absolute_difference_in_changes_between_members_as_percent_of_their_mean_size": 2.0}}}]}